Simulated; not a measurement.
{"material": "perovskite CaTiO₃ with 4 La for Ca and 4 Al for Ti in 8 formula units, with its cations in a quasi-random order, stress-free", "wanted": "its energy against competing phases", "series": ["perovskite CaTiO₃ with n times 1 La for Ca and 1 Al for Ti, with its cations in a quasi-random order, stress-free: the share changes", "perovskite ATiO₃ with 4 La for A and 4 Al for Ti in 8 formula units, with its cations in a quasi-random order, stress-free: A changes", "perovskite CaTiO₃ with 4 M for Ca and 4 Al for Ti in 8 formula units, with its cations in a quasi-random order, stress-free: M changes", "perovskite CaTiO₃ with 4 La for Ca and 4 M for Ti in 8 formula units, with its cations in a quasi-random order, stress-free: M changes", "perovskite CaTiO₃ with 4 La for Ca in 8 formula units, made neutral, with its cations in a quasi-random order, stress-free: what makes it neutral changes"], "method": "Plane-wave PAW DFT in VASP 6.6.1 (a patched build, r10), at 0 K and without spin, in a neutral periodic cell, Ca₄La₄Ti₄Al₄O₂₄. It has a cutoff of 600 eV, mostly the GW potentials, a correction for Pulay stress, and 8 k-points, moved a quarter of a step off Γ. Its cations' order is the one in that cell whose pair correlations are nearest to a random alloy's. The learned potential PET-MAD searched for distortions from 34 shaken starts, and PBEsol relaxed its lowest 3 minima and went on from the lowest. As the cell repeats, its added La and Al atoms form an endless network of sites under 4 Å apart. Each functional relaxed the atoms and the lattice itself, and went on downhill wherever a vibration at Γ was unstable, alone or with a strain, whose stiffness was taken from the learned potential. So only distortions with this cell's period were tried. Each other phase has its own search and relaxations, in a cell and on a k-mesh of its own. HSE06's energies are for the r²SCAN+rVV10 structures, as PBEsol's on a fine k-mesh plus the hybrid's change from it on a coarse one.", "definitions": "A formula unit is that of the undoped host, CaTiO₃, with its share of any added or missing atoms. Energies have no zero-point or thermal part, and no surfaces. A cell's framework is the bonds of the cations on Ti's sites, up to 1.3 times each one's mean length. The cell counts as its phase while it keeps most of the ideal framework's bonds, gains few others, and keeps roughly its shape, so it may be tilted, distorted, or rebuilt around a dopant. Coordinations are Hoppe's effective ones. Other compounds of these elements, which weren't tried, may lie lower.", "known_errors": ["These energies have no check against measurements for such oxides.", "In four cases, finer k-meshes moved these energies by up to 1.5 meV per formula unit (6% of that difference), and HSE06's by up to 4 meV (1% of that one).", "A doped cell is one arrangement, and not an average over them. So the arrangement, and the cell's shape, can decide the sign of a change, and of a trend with the share.", "The learned potential slightly favours polar forms. Of the first 135 cells that were searched again from another seed, two ended lower, by 1 and 4 meV per formula unit. "], "a_formula_unit_could_split_into": {"perovskite CaTiO₃": 0.5, "perovskite LaAlO₃": 0.5}, "its energy over the compounds into which it could split, in meV per formula unit": {"r²SCAN+rVV10": 82.5, "PBEsol": 65.2, "LDA": 78.0, "HSE06": 68.8, "methods_agree_on_the_sign": "yes"}, "each_phase_in_r²SCAN+rVV10": {"perovskite": {"space_group": "P1", "a_b_c_A": [3.814, 3.809, 3.789], "volume_per_formula_unit_A3": 55.04, "mean_bond_A_and_coordination": {"Ca": [2.554, 9.0], "La": [2.603, 10.1], "Ti": [1.94, 5.9], "Al": [1.908, 6.0]}, "framework's_bonds": {"ideal": 48, "lost": 0, "new": 0}, "largest_shift_from_an_ideal_site_A": 0.5, "HSE06_gap_eV": 4.0}, "perovskite CaTiO₃": {"space_group": "Pnma", "a_b_c_A": [3.813, 3.813, 3.802], "volume_per_formula_unit_A3": 55.25, "mean_bond_A_and_coordination": {"Ca": [2.462, 7.7], "Ti": [1.953, 6.0]}, "framework's_bonds": {"ideal": 24, "lost": 0, "new": 0}, "largest_shift_from_an_ideal_site_A": 0.44, "HSE06_gap_eV": 3.97}, "perovskite LaAlO₃": {"space_group": "Imma", "a_b_c_A": [3.784, 3.775, 3.784], "volume_per_formula_unit_A3": 54.04, "mean_bond_A_and_coordination": {"La": [2.65, 11.4], "Al": [1.896, 6.0]}, "framework's_bonds": {"ideal": 24, "lost": 0, "new": 0}, "largest_shift_from_an_ideal_site_A": 0.18, "HSE06_gap_eV": 5.15}}, "run_times": ["a search with the learned potential PET-MAD, 3 runs (20 to 40 atoms): 93 to 118 s each on 16 vCPUs (AMD EPYC, Intel Xeon).", "PBEsol relaxation in VASP, 4 runs (40 atoms): 299 to 430 s each on 32 vCPUs (AMD EPYC, Intel Xeon).", "PBEsol forces on displaced atoms in VASP, 13 runs (40 atoms): 1,157 to 2,311 s each on 32 vCPUs (AMD EPYC, Intel Xeon).", "r²SCAN+rVV10 relaxation in VASP, 2 runs (40 atoms): 574 to 2,911 s each on 32 vCPUs (AMD EPYC).", "PBEsol permittivity and Born charges by perturbation theory in VASP, 2 runs (40 atoms): 1,206 to 1,239 s each on 32 vCPUs (AMD EPYC).", "r²SCAN+rVV10 forces on displaced atoms in VASP, 7 runs (40 atoms): 988 to 1,760 s each on 32 vCPUs (AMD EPYC, Intel Xeon).", "r²SCAN+rVV10 relaxation under constant forces in VASP, 2 runs (40 atoms): 824 to 1,396 s each on 32 vCPUs (AMD EPYC).", "r²SCAN+rVV10 levels on a fine mesh in VASP (40 atoms): 912 s on 32 vCPUs (AMD EPYC).", "PBEsol relaxation under constant forces in VASP, 2 runs (40 atoms): 210 to 292 s each on 32 vCPUs (AMD EPYC, Intel Xeon).", "PBEsol levels on a fine mesh in VASP, 2 runs (40 atoms): 450 to 675 s each on 32 vCPUs (AMD EPYC, Intel Xeon).", "LDA relaxation in VASP (40 atoms): 526 s on 32 vCPUs (AMD EPYC).", "LDA forces on displaced atoms in VASP, 3 runs (40 atoms): 274 to 1,429 s each on 32 vCPUs (AMD EPYC).", "LDA permittivity and Born charges by perturbation theory in VASP (40 atoms): 1,016 s on 32 vCPUs (AMD EPYC).", "LDA relaxation under constant forces in VASP, 2 runs (40 atoms): 236 to 428 s each on 32 vCPUs (AMD EPYC, Intel Xeon).", "LDA levels on a fine mesh in VASP (40 atoms): 650 s on 32 vCPUs (AMD EPYC).", "HSE06 single point in VASP, 3 runs (20 to 40 atoms): 255 to 760 s each on 32 vCPUs (AMD EPYC).", "dielectric-dependent hybrid single point in VASP (40 atoms): 896 s on 32 vCPUs (AMD EPYC).", "PBEsol relaxation in VASP, 6 runs (20 atoms): 97 to 380 s each on 16 vCPUs (AMD EPYC, Intel Xeon).", "PBEsol forces on displaced atoms in VASP, 4 runs (20 atoms): 582 to 889 s each on 16 vCPUs (AMD EPYC, Intel Xeon).", "r²SCAN+rVV10 relaxation in VASP, 2 runs (20 atoms): 630 to 671 s each on 16 vCPUs (AMD EPYC).", "PBEsol permittivity and Born charges by perturbation theory in VASP, 2 runs (20 atoms): 805 to 872 s each on 16 vCPUs (AMD EPYC).", "r²SCAN+rVV10 forces on displaced atoms in VASP, 5 runs (20 atoms): 498 to 1,066 s each on 16 vCPUs (AMD EPYC, Intel Xeon).", "LDA relaxation in VASP, 2 runs (20 atoms): 141 to 229 s each on 16 vCPUs (AMD EPYC).", "LDA forces on displaced atoms in VASP, 3 runs (20 atoms): 151 to 623 s each on 16 vCPUs (AMD EPYC).", "PBEsol levels on a fine mesh in VASP, 2 runs (20 atoms): 107 to 130 s each on 16 vCPUs (AMD EPYC, Intel Xeon)."]}